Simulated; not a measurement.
{"formula": "ZrTa6Sn6", "space_group": "P6/mmm", "property": "plasma frequency and Fermi velocity", "method": {"name": "r²SCAN", "program": "The DFT code and BoltzTraP2 26.3.1", "known_error": "In our tests on 28 metals, its plasma frequencies missed the measured ones by 13% in the median and were mostly too high, most of all in the magnets Fe and FeSn, at 1.7 and 2.6 times the measured."}, "notes": ["BoltzTraP2 interpolated the bands from 2744 irreducible k-points. The sums over the Fermi surface are at 300 K, without spin–orbit coupling. The plasma frequency is Drude's, unscreened. All electrons are taken to have one mean free path λ, which isn't calculated. Correlations that make electrons heavier are left out."], "structure": {"cell": {"a": 5.709, "c": 9.58}, "sites": [["Zr", "1a", 0, 0, 0], ["Ta", "6i", 0.5, 0, 0.2483], ["Sn", "2c", "1/3", "2/3", 0], ["Sn", "2d", "1/3", "2/3", 0.5], ["Sn", "2e", 0, 0, 0.3212]], "relaxed_in": "r²SCAN", "starting_structure": "a guess, made by putting other elements into another crystal's structure, and relaxing or resizing it with learned potentials"}, "values": {"plasma_frequency_eV": 2.78, "rms_fermi_velocity_1e5_m_per_s": 3.84, "resistivity_times_mean_free_path_1e-16_ohm_m2": 26.9, "lowest_plasma_frequency_eV": 2.43, "highest_plasma_frequency_eV": 2.94, "resistivity_times_mean_free_path_along_best_axis_1e-16_ohm_m2": 24.3, "resistivity_times_mean_free_path_along_worst_axis_1e-16_ohm_m2": 34.1}, "ground_state": {"method": "r²SCAN", "program": "dft", "energy_above_hull_meV_per_atom": 0, "magnetic_order": "none"}, "notes_on_the_results": {"notes": ["The plasma frequency is 2.94 eV in the ab plane and 2.43 along c, with a root mean square of 2.78. On their own k-mesh, these sums have 0.42 states per eV and atom at the Fermi level.", "The resistivity times λ is 24.3 × 10⁻¹⁶ Ω m² in the ab plane and 34.1 along c, with a harmonic mean of 26.9.", "The remaining notes are on the crystal's structure and ground state.", "Spin–orbit coupling takes the ground state's density of states at the Fermi level from 0.39 to 0.30 per eV per atom."]}, "run_times": {"this_property": ["r²SCAN single point with band energies (13 atoms, 196 k-points, bands at 30 k-points): 20 s on 4 vCPUs (AMD EPYC).", "r²SCAN single point with band energies, 11 runs (13 atoms, 196 k-points): from 13 s (bands at 76 k-points) to 63 s (bands at 1,372 k-points) on 16 vCPUs (AMD EPYC), summing to 5.8 min.", "BoltzTraP2, band interpolation and Boltzmann transport, 6 runs (13 atoms, 6 bands): from 3 s (30 irreducible k-points) to 78 s (2,744 irreducible k-points) on 4 vCPUs (AMD EPYC), summing to 1.8 min.", "Together these used 1.7 vCPU-hours."]}}